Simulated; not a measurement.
{"formula": "BaY2Si2S8", "space_group": "Cc", "property": "elastic stiffness", "method": {"name": "r²SCAN, from the stresses under strains of about 1% with the atoms relaxed, at 0 K", "program": "dft", "known_error": "In our tests of r²SCAN on semiconductors and insulators without moments, the bulk modulus was typically 6% from the measured one (167 crystals), and the shear modulus 4%, mostly too high (57)."}, "notes": ["The constants are the independent ones, in Voigt's notation, with x along a and y in the plane of a and b.", "The first three moduli are a polycrystal's, as Hill's means of Reuss's and Voigt's bounds, and they give the sound speeds and the Debye temperature. The hydrostatic bulk modulus is a single crystal's, in the limit of zero pressure. The minimum conductivity is Cahill's estimate of what vibrations alone would carry in the same solid fully disordered, at high temperature, and isn't the crystal's.", "An elastically stable crystal can still have unstable vibrations.", "The remaining notes are on the crystal's structure and ground state.", "The gap in r²SCAN is typically 20 to 30% too narrow, by our tests."], "structure": {"cell": {"a": 15.28, "b": 9.248, "c": 10.236, "beta": 120.89}, "sites": [["Ba", "4a", 0, 0.0611, 0], ["Y", "4a", 0.1656, 0.4027, 0.4944], ["Y", "4a", 0.321, 0.0757, 0.0079], ["Si", "4a", 0.24, 0.2702, 0.2274], ["Si", "4a", 0.4, 0.2215, 0.7646], ["S", "4a", 0.1629, 0.2649, 0.9842], ["S", "4a", 0.1791, 0.1464, 0.342], ["S", "4a", 0.2259, 0.4844, 0.2871], ["S", "4a", 0.2505, 0.1486, 0.6996], ["S", "4a", 0.3812, 0.4279, 0.6666], ["S", "4a", 0.3836, 0.1833, 0.2945], ["S", "4a", 0.483, 0.0939, 0.6949], ["S", "4a", 0.4879, 0.2147, 0.0075]], "relaxed_in": "r²SCAN", "starting_structure": "a guess, made by putting other elements into another crystal's structure, and relaxing or resizing it with learned potentials"}, "values": {"bulk_modulus_GPa": 44.3, "shear_modulus_GPa": 14.6, "young_modulus_GPa": 39.4, "poisson_ratio": 0.35, "elastically_stable": true, "elastic_constants_GPa": {"C11": 65.2, "C12": 27.2, "C13": 31.5, "C22": 65.5, "C23": 34.0, "C33": 89.1, "C44": 9.5, "C55": 15.4, "C66": 12.7, "C15": 3.0, "C25": 0.3, "C35": -3.4, "C46": 4.2}, "density_g_per_cm3": 3.36, "hydrostatic_bulk_modulus_GPa": 43.6, "bulk_modulus_bounds_GPa": [43.6, 45.0], "shear_modulus_bounds_GPa": [13.1, 16.0], "universal_anisotropy_index": 1.1, "bulk_over_shear_modulus": 3.05, "young_moduli_along_x_y_z_GPa": [48.8, 48.3, 64.5], "linear_compressibilities_along_x_y_z_per_TPa": [9.5, 9.06, 4.37], "longitudinal_sound_speed_km_per_s": 4.36, "transverse_sound_speed_km_per_s": 2.08, "mean_sound_speed_km_per_s": 2.34, "debye_temperature_K": 242, "minimum_lattice_thermal_conductivity_W_per_m_K": 0.57}, "ground_state": {"method": "r²SCAN", "program": "dft", "energy_above_hull_meV_per_atom": 10, "magnetic_order": "none"}, "run_times": {"this_property": ["r²SCAN relaxation in a fixed cell for the elastic constants, 9 runs (26 atoms, 36 k-points): from 24 s (3 steps) to 63 s (6 steps) on 16 vCPUs (AMD EPYC), summing to 5.8 min."]}}